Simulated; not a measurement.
{"material": "Pnnm NiSb₂(101) on R-3c TeO₃(12-32)", "family": "metals on semiconductors and insulators", "design": {"substrate": "TeO3", "film": "NiSb2", "fit": 1}, "method": "One abrupt interface between two stoichiometric slabs in vacuum, at 0 K, with the film strained to the substrate. Indices are on the axes of each space group's standard setting. Each crystal was relaxed beforehand in r²SCAN+rVV10 in VASP. The learned potential PET-MAD ranked its faces and endings, and with D3 chose the arrangement, and but for magnetic metals and some other magnets set the film's thinning and inner displacements and each slab's far face, which DFT holds as they are. r²SCAN+rVV10 in our DFT code (PAW, 480 eV, dipole correction) relaxed up to 6 Å on each side of the interface, and the same atoms of each slab alone, for up to three pairs of endings. The values are those of the pair with the highest work of separation less the cost of its two cuts, which is the potential's. Band edges are those of the unstrained bulk crystals in HSE06, plus any spin–orbit shift from r²SCAN in VASP, lined up by the atoms' potentials in each slab's middle, and followed to the interface along any field there.", "check_against_measurements": {"summary": "The barriers were compared with published measurements on 249 pairs, whatever face was measured and with a pair's two barriers related by its measured gap, and were 0.45 eV off for electrons and 0.53 for holes (root mean square), with the largest misses on wide gaps. Their differences between two substrates under one metal beat predicting none, though for electrons only narrowly without the gaps of over 5 eV, but those between two metals on one substrate didn't: they were 0.44 eV off against 0.38, though 70% of those measured at 0.2 eV or more had the right sign. The works were compared with those of 62 pairs, mostly from liquid drops on ceramics or glass and then raised by 28% (the median by which the solid metals' calculated surface energies exceed their liquids' measured surface tensions), and were 0.76 J/m² too high on average, most of all on nitrides, SiC and diamond, and their differences were worse than predicting none (1.04 against 0.54 J/m²). The dipole is unchecked. Where two metals' barriers were calculated to differ by 0.65 eV or more, the measured difference was typically a third of that, so a ranking of metals is the calculation's, and may not hold in real contacts. The 25 electron barriers that were calculated at 0.6 eV or less, with 1.5 eV or more for holes, were 0.5 eV too low on average. About a fifth of the library was added after this comparison: most of its magnets, ordered alloys and semimetals, every crystal of over 24 atoms, and those with Pr, Nd or a noble gas. Eleven electron barriers with those metals, seven of them Cr's, were then 0.77 eV off, or 0.43 without Cr on BN, which was 2.2 eV too low. Three more were stopped unfinished.", "properties": {"electron barrier": {"bar": "missed, with an error in a change of substrate of 0.63 eV, against a bar of 0.40 and 1.31 for predicting no change", "least_change_taken_as_resolved": "0.65 eV"}, "hole barrier": {"bar": "missed, with an error in a change of substrate of 0.80 eV, against a bar of 0.40 and 1.71 for predicting no change", "least_change_taken_as_resolved": "0.8 eV"}}, "failed": {"a barrier's change between two metals on one substrate": "an error of 0.44 eV, against a bar of 0.40 and 0.38 for predicting no change", "work of separation": "an error in a change of 1.04 J/m², against a bar of 0.45 and 0.54 for predicting no change"}}, "warnings": ["Nothing tests whether the two crystals would react, or whether this interface could be grown. Other faces, endings or oxygen contents can give very different values."], "caution": "Some of these results are doubtful; see the notes after them.", "substrate": {"formula": "TeO3", "space_group": "R-3c", "lattice_lengths_A": [4.883, 4.883, 13.041], "face": "(12-32)", "cells_in_the_ending": 1, "outer_planes_before_relaxing": "O, O at 0.6 Å, Te₂O at 1.1 Å, O₂ at 1.5 Å", "hse06_gap_eV": 3.15, "r2scan_rvv10_gap_without_spin_orbit_coupling_eV": 2.13, "spin_orbit_coupling_included": true, "bare_ionisation_energy_eV": 9.44, "bare_electron_affinity_eV": 6.29}, "film": {"formula": "NiSb2", "space_group": "Pnnm", "lattice_lengths_A": [5.172, 6.294, 3.848], "face": "(101)", "cells_in_the_ending": 1, "outer_planes_before_relaxing": "Sb₂, Ni₂ at 0.7 Å, Sb₂ at 1.4 Å", "note": "The lattice lengths are the unstrained crystal's, and the bare levels the strained film's.", "bare_work_function_eV": 4.74}, "fit": "3 cells of NiSb₂(101) on 2 of TeO₃(12-32), with [1-1-1] along [3-2-1-1], in 115.6 Å² and 264 atoms; the film is strained by −0.7% and −4.3% in the plane and +2.3% along its normal", "values": {"electron_barrier_eV": -0.16, "hole_barrier_eV": 3.3, "work_of_separation_J_per_m2": 1.59, "shortest_distance_across_A": 1.93, "interface_dipole_eV": -1.39}, "standard_errors": {"electron_barrier_eV": 0.2, "hole_barrier_eV": 0.2, "interface_dipole_eV": 0.2}, "definitions": {"electron_barrier_eV": "The substrate's conduction edge less the Fermi level.", "hole_barrier_eV": "The Fermi level less the substrate's valence edge.", "work_of_separation_J_per_m2": "The energy to part the interface into two relaxed slabs, with the film still strained.", "shortest_distance_across_A": "The shortest distance between an atom of the substrate and one of the film.", "interface_dipole_eV": "How far joining raises the film's levels against the substrate's, from where a common vacuum level puts them.", "standard_errors": "Rough allowances for tied endings, a field in a slab, charge in r²SCAN's bands or a semimetal's gap on the k-mesh. They aren't statistical, and leave out the method's own error."}, "search": ["the learned potential PET-MAD, with D3's dispersion, relaxed 32 placings, and has a work of separation of 1.90 J/m² for this one", "TeO₃ ends, before relaxing and in one cell of its face, in O, O at 0.6 Å, Te₂O at 1.1 Å, O₂ at 1.5 Å", "NiSb₂ ends, before relaxing and in one cell of its face, in Sb₂, Ni₂ at 0.7 Å, Sb₂ at 1.4 Å"], "other_endings": [], "bonding": "shortest distance across 1.93 Å (Ni–O, the film's atom first); contacts within 1.17 times their covalent radii and 0.7 Å of both atoms' shortest: Ni–O 1.7 per nm² at 1.93–1.97 Å, Sb–O 8.6 per nm² at 1.94–2.26 Å, Sb–Te 0.9 per nm² at 3.14 Å", "structure": {"cell_A": [[2.928, 8.122, 0.0], [-11.311, 8.122, 0.0], [0.0, 0.0, 44.8]], "symbols": "O O O Te Te O O O O O O Te Te O O O O O O Te Te O O O O O O Te Te O O O O O O Te Te O O O O O O Te Te O O O O O O Te Te O O O O O O Te Te O O O O O O Te Te O O O O O O Te Te O O O O O O Te Te O O O O O O Te Te O O O O O O Te Te O O O O O O Te Te O O O O O O Te Te O O O O O O Te Te O O O O O O Te Te O O O O O O Te Te O O O O O O Te Te O O O O O O Te Te O O O O O O Te Te O O O O O O Te Te O O O O O O Te Te O O O O O O Te Te O O O Sb Sb Ni Ni Sb Sb Sb Sb Ni Ni Sb Sb Sb Sb Ni Ni Sb Sb Sb Sb Ni Ni Sb Sb Sb Sb Ni Ni Sb Sb Sb Sb Ni Ni Sb Sb Sb Sb Ni Ni Sb Sb Sb Sb Ni Ni Sb Sb Sb Sb Ni Ni Sb Sb Sb Sb Ni Ni Sb Sb Sb Sb Ni Ni Sb Sb Sb Sb Ni Ni Sb Sb", "substrate_atoms": 192, "positions_from_the_learned_potential_A": [[-3.46, 5.2, 6.53], [1.01, 5.15, 7.41], [1.25, 9.25, 7.96], [-0.93, 5.37, 8.1], [-4.34, 5.39, 8.1], [0.07, 9.86, 8.32], [-0.6, 7.26, 8.24], [-2.67, 5.7, 9.02], [-2.86, 8.6, 8.83], [2.08, 6.93, 8.98], [-4.74, 3.97, 9.35], [-0.48, 0.58, 9.64], [-1.03, 8.6, 9.61], [-0.22, 5.05, 9.87], [-0.09, 2.45, 9.89], [0.72, 8.66, 10.47], [-2.4, 3.45, 10.53], [-1.65, 9.96, 10.83], [-1.46, 7.29, 10.94], [-4.19, 3.69, 11.19], [-0.64, 3.73, 11.22], [-3.99, 8.21, 11.36], [-3.86, 5.56, 11.47], [1.15, 3.9, 11.88], [0.93, 6.63, 12.08], [-1.26, 5.06, 12.44], [-1.0, 2.36, 12.51], [-0.84, 6.91, 12.75], [-4.41, 6.91, 12.74], [-3.62, 3.3, 12.98], [-0.48, 8.76, 13.1], [-2.62, 7.12, 13.42], [-2.83, 9.9, 13.66], [2.14, 8.27, 13.98], [-4.77, 5.6, 14.1], [-0.42, 1.99, 14.31], [-1.05, 10.11, 14.31], [-0.27, 6.5, 14.53], [-0.06, 3.83, 14.65], [-2.2, 2.2, 14.97], [-2.41, 4.98, 15.21], [-4.56, 3.34, 15.53], [-1.42, 8.8, 15.65], [-4.19, 5.19, 15.87], [-0.63, 5.19, 15.87], [0.15, 1.57, 16.09], [-3.83, 7.03, 16.21], [1.15, 5.39, 16.52], [0.94, 8.18, 16.76], [-1.21, 6.54, 17.08], [-1.0, 3.87, 17.2], [-0.84, 8.38, 17.42], [-0.21, 0.26, 17.42], [-3.62, 4.77, 17.64], [-0.48, 10.22, 17.76], [-2.62, 8.59, 18.07], [-2.83, 11.37, 18.32], [-0.79, 1.62, 18.63], [2.35, 7.07, 18.75], [-0.42, 3.46, 18.97], [-3.98, 3.46, 18.97], [-0.27, 7.97, 19.19], [-0.06, 5.3, 19.31], [-2.2, 3.66, 19.63], [-2.41, 6.45, 19.87], [-4.56, 4.81, 20.18], [-1.47, 10.27, 20.35], [-4.2, 6.67, 20.51], [-0.62, 6.65, 20.54], [0.15, 3.09, 20.81], [-3.77, 8.53, 20.85], [1.15, 6.86, 21.25], [-2.01, 1.52, 21.47], [-1.18, 8.01, 21.83], [-1.02, 5.31, 21.94], [-0.88, 9.88, 22.1], [-0.2, 1.72, 22.07], [-3.57, 6.3, 22.32], [-3.36, 3.57, 22.57], [-2.64, 10.09, 22.84], [1.39, 4.63, 22.99], [-0.78, 2.97, 23.44], [2.22, 8.51, 23.43], [-0.38, 4.84, 23.69], [-4.0, 5.05, 23.67], [-0.29, 9.47, 24.16], [0.15, 6.69, 24.0], [-2.18, 5.05, 24.44], [-2.29, 7.79, 24.16], [-4.42, 6.45, 25.0], [-4.44, 3.86, 25.1], [-3.96, 8.33, 24.98], [-0.71, 7.81, 25.29], [0.05, 4.38, 25.56], [1.18, 8.36, 26.12], [-1.33, 9.75, 26.64], [-7.65, 13.32, 6.53], [-6.11, 5.15, 7.41], [-5.87, 9.25, 7.96], [-5.12, 13.49, 8.1], [-8.53, 13.51, 8.1], [-7.05, 9.86, 8.32], [-7.72, 7.26, 8.24], [-6.86, 13.82, 9.02], [-9.98, 8.6, 8.83], [-5.04, 6.93, 8.98], [-8.93, 12.09, 9.35], [-4.67, 8.7, 9.64], [-8.15, 8.6, 9.61], [-4.41, 13.17, 9.87], [-4.29, 10.57, 9.89], [-6.4, 8.66, 10.47], [-6.6, 11.57, 10.53], [-8.77, 9.96, 10.83], [-8.58, 7.29, 10.94], [-8.38, 11.81, 11.19], [-4.83, 11.85, 11.22], [-11.11, 8.21, 11.36], [-8.05, 13.69, 11.47], [-3.04, 12.03, 11.88], [-6.19, 6.63, 12.08], [-5.46, 13.18, 12.44], [-5.19, 10.49, 12.51], [-7.96, 6.91, 12.75], [-8.6, 15.03, 12.74], [-7.81, 11.42, 12.98], [-7.6, 8.76, 13.1], [-9.74, 7.12, 13.42], [-9.95, 9.9, 13.66], [-4.98, 8.27, 13.98], [-8.96, 13.72, 14.1], [-4.61, 10.11, 14.31], [-8.17, 10.11, 14.31], [-7.39, 6.5, 14.53], [-4.25, 11.95, 14.65], [-6.39, 10.32, 14.97], [-6.6, 13.1, 15.21], [-8.75, 11.47, 15.53], [-8.54, 8.8, 15.65], [-8.38, 13.31, 15.87], [-4.82, 13.31, 15.87], [-4.04, 9.7, 16.09], [-8.02, 15.15, 16.21], [-5.97, 5.39, 16.52], [-6.18, 8.18, 16.76], [-8.33, 6.54, 17.08], [-5.19, 11.99, 17.2], [-7.96, 8.38, 17.42], [-4.4, 8.38, 17.42], [-7.81, 12.89, 17.64], [-7.6, 10.22, 17.76], [-9.74, 8.59, 18.07], [-9.95, 11.37, 18.32], [-4.98, 9.74, 18.63], [-4.77, 7.07, 18.75], [-4.61, 11.58, 18.97], [-8.17, 11.58, 18.97], [-7.39, 7.97, 19.19], [-7.18, 5.3, 19.31], [-6.39, 11.79, 19.63], [-6.6, 14.57, 19.87], [-8.75, 12.93, 20.18], [-8.6, 10.26, 20.33], [-8.39, 14.76, 20.52], [-7.74, 6.65, 20.53], [-4.01, 11.26, 20.79], [-10.9, 8.5, 20.88], [-5.96, 6.87, 21.24], [-6.19, 9.66, 21.37], [-8.3, 7.99, 21.81], [-5.23, 13.47, 21.95], [-7.97, 9.85, 22.07], [-4.41, 9.89, 22.02], [-7.82, 14.37, 22.37], [-7.53, 11.69, 22.46], [-9.75, 10.06, 22.83], [-5.76, 4.78, 23.01], [-4.94, 11.15, 23.41], [-4.85, 8.52, 23.33], [-4.61, 13.03, 23.71], [-8.16, 13.02, 23.68], [-7.34, 9.52, 23.91], [-7.05, 6.75, 24.14], [-6.38, 13.2, 24.45], [-9.51, 7.75, 24.17], [-8.68, 14.37, 25.07], [-8.5, 11.82, 25.14], [-11.19, 8.12, 25.09], [-7.87, 8.16, 25.12], [-4.13, 12.56, 25.53], [-5.86, 8.37, 25.97], [-9.37, 10.36, 27.13], [-7.85, 15.3, 38.26], [-8.5, 9.62, 38.27], [-6.92, 11.29, 37.36], [-8.44, 7.32, 37.35], [-5.95, 7.54, 36.9], [-5.19, 13.03, 36.89], [-8.89, 7.97, 35.04], [-6.66, 10.51, 35.05], [-10.72, 9.53, 34.39], [-6.45, 8.15, 34.39], [-6.82, 13.78, 33.65], [-6.24, 5.81, 33.64], [-6.93, 8.85, 31.95], [-10.45, 8.75, 31.92], [-8.72, 10.42, 31.19], [-7.27, 14.52, 31.2], [-7.77, 6.52, 30.52], [-7.06, 12.17, 30.49], [-7.67, 15.33, 28.76], [-8.37, 9.51, 28.78], [-6.65, 11.28, 28.2], [-8.19, 7.14, 28.06], [-5.8, 7.32, 27.71], [-5.11, 12.92, 27.24], [-5.06, 9.89, 38.26], [-5.71, 4.21, 38.27], [-4.13, 5.88, 37.36], [-2.72, 10.03, 37.35], [-0.23, 10.24, 36.9], [-2.4, 7.62, 36.89], [-3.17, 10.68, 35.04], [-3.87, 5.1, 35.05], [-5.0, 12.24, 34.39], [-3.66, 2.74, 34.39], [-4.02, 8.36, 33.65], [-0.52, 8.52, 33.64], [-4.08, 3.45, 31.97], [-4.73, 11.42, 31.97], [-5.94, 4.96, 31.22], [-4.47, 9.06, 31.29], [-2.04, 9.28, 30.57], [-4.23, 6.68, 30.68], [-4.86, 9.71, 28.88], [-2.77, 12.19, 28.78], [-4.0, 5.76, 28.38], [-2.46, 9.83, 28.18], [-2.97, 2.76, 25.71], [-2.4, 7.41, 27.8], [-2.26, 4.47, 38.26], [0.01, 6.91, 38.27], [1.59, 8.58, 37.36], [0.07, 4.62, 37.35], [-8.75, 12.95, 36.9], [0.39, 2.2, 36.89], [-0.38, 5.26, 35.04], [1.85, 7.8, 35.05], [-2.2, 6.82, 34.39], [-9.25, 13.57, 34.39], [-1.23, 2.95, 33.65], [-9.04, 11.23, 33.64], [1.64, 6.15, 31.97], [-1.81, 6.0, 31.99], [-0.16, 7.75, 31.26], [-1.64, 3.66, 31.22], [0.79, 3.86, 30.48], [-1.45, 1.33, 30.33], [-2.08, 4.26, 28.8], [0.16, 6.97, 28.9], [1.75, 8.66, 27.96], [0.41, 4.69, 28.19], [-8.61, 12.34, 27.07], [-0.11, 2.72, 26.92]], "relaxed_positions_A": [[-3.46, 5.2, 6.53], [1.01, 5.15, 7.41], [1.25, 9.25, 7.96], [-0.93, 5.37, 8.1], [-4.34, 5.39, 8.1], [0.07, 9.86, 8.32], [-0.6, 7.26, 8.24], [-2.67, 5.7, 9.02], [-2.86, 8.6, 8.83], [2.08, 6.93, 8.98], [-4.74, 3.97, 9.35], [-0.48, 0.58, 9.64], [-1.03, 8.6, 9.61], [-0.22, 5.05, 9.87], [-0.09, 2.45, 9.89], [0.72, 8.66, 10.47], [-2.4, 3.45, 10.53], [-1.65, 9.96, 10.83], [-1.46, 7.29, 10.94], [-4.19, 3.69, 11.19], [-0.64, 3.73, 11.22], [-3.99, 8.21, 11.36], [-3.86, 5.56, 11.47], [1.15, 3.9, 11.88], [0.93, 6.63, 12.08], [-1.26, 5.06, 12.44], [-1.0, 2.36, 12.51], [-0.84, 6.91, 12.75], [-4.41, 6.91, 12.74], [-3.62, 3.3, 12.98], [-0.48, 8.76, 13.1], [-2.62, 7.12, 13.42], [-2.83, 9.9, 13.66], [2.14, 8.27, 13.98], [-4.77, 5.6, 14.1], [-0.42, 1.99, 14.31], [-1.05, 10.11, 14.31], [-0.27, 6.5, 14.53], [-0.06, 3.83, 14.65], [-2.2, 2.2, 14.97], [-2.41, 4.98, 15.21], [-4.56, 3.34, 15.53], [-1.42, 8.8, 15.65], [-4.19, 5.19, 15.87], [-0.63, 5.19, 15.87], [0.15, 1.57, 16.09], [-3.83, 7.03, 16.21], [1.15, 5.39, 16.52], [0.94, 8.18, 16.76], [-1.21, 6.54, 17.08], [-1.0, 3.87, 17.2], [-0.84, 8.38, 17.42], [-0.21, 0.26, 17.42], [-3.62, 4.77, 17.64], [-0.48, 10.22, 17.76], [-2.62, 8.59, 18.07], [-2.83, 11.37, 18.32], [-0.79, 1.62, 18.63], [2.35, 7.07, 18.75], [-0.42, 3.46, 18.97], [-3.98, 3.46, 18.97], [-0.27, 7.97, 19.19], [-0.06, 5.3, 19.31], [-2.2, 3.66, 19.63], [-2.41, 6.45, 19.87], [-4.56, 4.81, 20.18], [-1.43, 10.29, 20.34], [-4.19, 6.66, 20.51], [-0.63, 6.65, 20.55], [0.15, 3.06, 20.77], [-3.8, 8.52, 20.84], [1.16, 6.86, 21.2], [-1.99, 1.53, 21.48], [-1.18, 8.02, 21.79], [-1.0, 5.32, 21.92], [-0.86, 9.88, 22.11], [-0.2, 1.72, 22.09], [-3.6, 6.29, 22.3], [-3.39, 3.59, 22.56], [-2.66, 10.09, 22.79], [1.39, 4.66, 22.96], [-0.74, 3.02, 23.4], [2.27, 8.56, 23.47], [-0.36, 4.89, 23.69], [-4.0, 5.05, 23.68], [-0.29, 9.48, 24.17], [0.12, 6.75, 23.93], [-2.19, 5.08, 24.38], [-2.3, 7.82, 24.19], [-4.43, 6.45, 24.96], [-4.43, 3.85, 25.09], [-3.97, 8.34, 25.0], [-0.69, 7.81, 25.3], [0.06, 4.5, 25.51], [1.2, 8.32, 26.11], [-1.3, 9.7, 26.61], [-7.65, 13.32, 6.53], [-6.11, 5.15, 7.41], [-5.87, 9.25, 7.96], [-5.12, 13.49, 8.1], [-8.53, 13.51, 8.1], [-7.05, 9.86, 8.32], [-7.72, 7.26, 8.24], [-6.86, 13.82, 9.02], [-9.98, 8.6, 8.83], [-5.04, 6.93, 8.98], [-8.93, 12.09, 9.35], [-4.67, 8.7, 9.64], [-8.15, 8.6, 9.61], [-4.41, 13.17, 9.87], [-4.29, 10.57, 9.89], [-6.4, 8.66, 10.47], [-6.6, 11.57, 10.53], [-8.77, 9.96, 10.83], [-8.58, 7.29, 10.94], [-8.38, 11.81, 11.19], [-4.83, 11.85, 11.22], [-11.11, 8.21, 11.36], [-8.05, 13.69, 11.47], [-3.04, 12.03, 11.88], [-6.19, 6.63, 12.08], [-5.46, 13.18, 12.44], [-5.19, 10.49, 12.51], [-7.96, 6.91, 12.75], [-8.6, 15.03, 12.74], [-7.81, 11.42, 12.98], [-7.6, 8.76, 13.1], [-9.74, 7.12, 13.42], [-9.95, 9.9, 13.66], [-4.98, 8.27, 13.98], [-8.96, 13.72, 14.1], [-4.61, 10.11, 14.31], [-8.17, 10.11, 14.31], [-7.39, 6.5, 14.53], [-4.25, 11.95, 14.65], [-6.39, 10.32, 14.97], [-6.6, 13.1, 15.21], [-8.75, 11.47, 15.53], [-8.54, 8.8, 15.65], [-8.38, 13.31, 15.87], [-4.82, 13.31, 15.87], [-4.04, 9.7, 16.09], [-8.02, 15.15, 16.21], [-5.97, 5.39, 16.52], [-6.18, 8.18, 16.76], [-8.33, 6.54, 17.08], [-5.19, 11.99, 17.2], [-7.96, 8.38, 17.42], [-4.4, 8.38, 17.42], [-7.81, 12.89, 17.64], [-7.6, 10.22, 17.76], [-9.74, 8.59, 18.07], [-9.95, 11.37, 18.32], [-4.98, 9.74, 18.63], [-4.77, 7.07, 18.75], [-4.61, 11.58, 18.97], [-8.17, 11.58, 18.97], [-7.39, 7.97, 19.19], [-7.18, 5.3, 19.31], [-6.39, 11.79, 19.63], [-6.6, 14.57, 19.87], [-8.75, 12.93, 20.18], [-8.57, 10.27, 20.32], [-8.38, 14.77, 20.54], [-7.75, 6.65, 20.54], [-4.02, 11.23, 20.76], [-10.92, 8.49, 20.9], [-5.96, 6.87, 21.2], [-6.19, 9.68, 21.37], [-8.29, 8.01, 21.77], [-5.2, 13.49, 21.94], [-7.96, 9.86, 22.07], [-4.42, 9.88, 22.03], [-7.83, 14.35, 22.35], [-7.55, 11.69, 22.45], [-9.73, 10.06, 22.78], [-5.77, 4.8, 23.02], [-4.94, 11.17, 23.36], [-4.84, 8.54, 23.34], [-4.61, 13.04, 23.72], [-8.17, 13.01, 23.68], [-7.35, 9.49, 23.87], [-7.09, 6.75, 24.16], [-6.4, 13.2, 24.4], [-9.51, 7.77, 24.18], [-8.69, 14.37, 25.01], [-8.5, 11.81, 25.12], [-11.18, 8.11, 25.14], [-7.88, 8.17, 25.13], [-4.14, 12.53, 25.51], [-5.86, 8.33, 25.95], [-9.34, 10.29, 27.09], [-7.85, 15.29, 38.27], [-8.5, 9.61, 38.29], [-6.92, 11.28, 37.37], [-8.44, 7.31, 37.37], [-5.95, 7.52, 36.91], [-5.19, 13.02, 36.91], [-8.89, 7.96, 35.06], [-6.66, 10.5, 35.07], [-10.72, 9.52, 34.4], [-6.45, 8.14, 34.4], [-6.82, 13.76, 33.66], [-6.24, 5.8, 33.65], [-6.93, 8.82, 31.97], [-10.46, 8.72, 31.94], [-8.73, 10.39, 31.23], [-7.28, 14.5, 31.24], [-7.78, 6.5, 30.54], [-7.06, 12.15, 30.51], [-7.7, 15.31, 28.73], [-8.37, 9.5, 28.79], [-6.67, 11.29, 28.23], [-8.2, 7.11, 28.1], [-5.81, 7.3, 27.71], [-5.13, 12.91, 27.23], [-5.06, 9.88, 38.27], [-5.71, 4.2, 38.29], [-4.13, 5.87, 37.37], [-2.72, 10.02, 37.37], [-0.23, 10.23, 36.91], [-2.4, 7.6, 36.91], [-3.17, 10.67, 35.06], [-3.87, 5.09, 35.07], [-4.99, 12.22, 34.4], [-3.66, 2.73, 34.4], [-4.02, 8.35, 33.66], [-0.52, 8.51, 33.65], [-4.08, 3.44, 32.0], [-4.73, 11.41, 31.99], [-5.94, 4.95, 31.22], [-4.47, 9.05, 31.3], [-2.03, 9.27, 30.56], [-4.22, 6.69, 30.68], [-4.89, 9.71, 28.88], [-2.79, 12.15, 28.75], [-4.02, 5.71, 28.4], [-2.46, 9.79, 28.15], [-2.96, 2.76, 25.74], [-2.39, 7.34, 27.89], [-2.26, 4.46, 38.27], [0.02, 6.9, 38.29], [1.59, 8.57, 37.37], [0.08, 4.61, 37.37], [-8.75, 12.94, 36.91], [0.4, 2.19, 36.91], [-0.37, 5.25, 35.06], [1.86, 7.79, 35.07], [-2.2, 6.81, 34.4], [-9.24, 13.56, 34.4], [-1.23, 2.94, 33.66], [-9.03, 11.21, 33.65], [1.62, 6.13, 32.0], [-1.85, 5.98, 32.01], [-0.18, 7.72, 31.28], [-1.64, 3.64, 31.26], [0.81, 3.82, 30.5], [-1.48, 1.33, 30.36], [-2.1, 4.17, 28.8], [0.19, 6.9, 28.93], [1.68, 8.69, 27.99], [0.41, 4.61, 28.22], [-8.62, 12.31, 27.07], [-0.05, 2.68, 26.86]], "largest_force_eV_per_A": 0.078}, "notes_on_the_results": {"known_limit": "An outer plane is only partly filled on TeO₃(12-32) (which keeps O of a plane of O₂). Such a face's bare levels may be far from a real surface's, and so may the line-up where the crystals hardly bond. The crystals have begun to react or mix, which the values include, where atoms have lost at least half of their shortest bonds to their own crystal and are bonded to the other: 1 O of TeO₃ (from Te to Sb) and 1 Sb of NiSb₂ (from Ni to O). Against measurements of liquid metals on crystals with a gap, this method's works of separation did worse than predicting no change. They are those of ideal, clean faces, and can be many times the measured ones, above all on diamond, SiC and nitrides. Our DFT code often warns that a k-mesh, which is shifted off Γ, lacks the crystal's symmetry. For 107 bulk crystals with that warning, the HSE06 gaps were within 0.1 eV of VASP's. Its effect on the slabs is untested.", "warnings": ["Alone, the slab of TeO₃ has states deep in its gap, as a face that isn't fully reconstructed does. Its bare levels, the dipole and the work may therefore be far from a real surface's.", "The Fermi level has reached r²SCAN's own conduction band, whose carriers hold it back, so the barriers are less sure. The edges are read just behind the relaxed atoms.", "A negative barrier's size isn't reliable, since the edges were corrected after the charge had settled, and the k-mesh misses the band's extremum. It means that there is little or no barrier, and that the other is about the gap.", "The joined cell has rearranged, moving an atom of O in TeO₃ by 1.5 Å and an atom of Sb in NiSb₂ by 1.8 Å, and another search could end elsewhere.", "Alone, the slab of TeO₃ has rearranged, moving an atom of O by 2.8 Å. Its bare levels are that slab's, and the work is measured against it."]}, "run_times": ["structure search with the learned potential PET-MAD and D3 (264 atoms): 1,170 s on 16 vCPUs (AMD EPYC).", "r²SCAN+rVV10 potentials and edges of a bulk crystal in our DFT code (8 atoms): 7 s on 16 vCPUs (Intel Xeon).", "HSE06 band edges of a bulk crystal in our DFT code (8 atoms): 11 s on 16 vCPUs (AMD EPYC).", "r²SCAN+rVV10 relaxation of a slab in our DFT code, 3 runs (72 to 264 atoms): 97 to 1,375 s each on 16 vCPUs (AMD EPYC).", "r²SCAN+rVV10 single point of a slab in our DFT code (264 atoms): 687 s on 60 vCPUs (AMD EPYC).", "r²SCAN+rVV10 single point of a slab in our DFT code, 2 runs (72 to 192 atoms): 202 to 353 s each on 16 vCPUs (Intel Xeon)."]}